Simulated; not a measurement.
{"series": "Diffusion of B as an interstitial along grain boundaries of CuAl2 (θ phase)", "what_changes": "the boundary", "about": "These values are gathered from the members' own records, and the series may have further members that aren't given here. A pair of members is compared in the methods that have both. The methods disagree on it if two put it in opposite orders, each by more than any stated margin, and it's otherwise too close to tell if one is within that margin. Signs are counted likewise. A percentage is null where the mean size is within the margin. Agreement between methods doesn't show that they're right.", "quantities": [{"quantity": "migration barrier in the easiest direction, in eV", "methods_and_checks": ["r²SCAN forms and saddles in the DFT code, from a learned potential's search, with the other methods as single points on those structures, scaled to their own lattices. They're at 0 K, with one defect in a small periodic cell. Each migration barrier counts from the lowest state in its own cell, so a boundary that binds the mover can have a higher one than the crystal and still carry more. A migration barrier leaves out the cost of forming the defect. Antisites weren't sought beside a guest, while one of the host's own defects stands for any small group that was found with that atom less or more. Too few measurements could be compared to pass or fail our migration barriers in conducting compounds. The mean error of r²SCAN was 1.56 eV for 3 loosely measured activation energies of guests in films of TiN (205% of their size, with all of ours too high). Such measurements disagree widely, and a film may have open gaps between its grains."], "members": [{"member": "(101)[010] symmetric tilt boundary", "r²SCAN": 1.2, "PBEsol": 1.15, "RPBE": 1.05}, {"member": "(112)[1-10] symmetric tilt boundary", "r²SCAN": 0.86, "PBEsol": 0.88, "RPBE": 0.8}, {"member": "Σ5 (310)[001] symmetric tilt boundary", "note": "For B as an interstitial, at the boundary: its lowest form also has Al of the clean cell over 0.7 Å from any site, as when the guest pushes an atom aside or takes its place. Its routes don't pass that form, so its barriers assume equilibrium between the forms, and leaving it may take more.", "r²SCAN": 0.61, "PBEsol": 0.62, "RPBE": 0.54}, {"member": "(211) twin boundary", "r²SCAN": 1.34, "PBEsol": 1.31, "RPBE": 1.16}], "agreement": {"margin": 0.05, "all methods": {"on_each_member's_sign": {"agree": 4, "disagree": 0}, "on_each_pair's_order": {"agree": 6, "disagree": 0}}, "PBEsol against r²SCAN": {"on_each_member's_sign": {"agree": 4, "disagree": 0}, "on_each_pair's_order": {"agree": 6, "disagree": 0}, "mean_difference": -0.0125, "mean_absolute_difference_as_percent_of_the_mean_size": 2.7, "mean_absolute_difference_in_changes_between_members_as_percent_of_their_mean_size": 9.9}, "RPBE against r²SCAN": {"on_each_member's_sign": {"agree": 4, "disagree": 0}, "on_each_pair's_order": {"agree": 6, "disagree": 0}, "mean_difference": -0.115, "mean_absolute_difference_as_percent_of_the_mean_size": 11.5, "mean_absolute_difference_in_changes_between_members_as_percent_of_their_mean_size": 17.4}}}, {"quantity": "segregation energy of the lowest state, in eV (negative where it's bound)", "methods_and_checks": ["r²SCAN forms and saddles in the DFT code, from a learned potential's search, with the other methods as single points on those structures, scaled to their own lattices. They're at 0 K, with one defect in a small periodic cell. Each migration barrier counts from the lowest state in its own cell, so a boundary that binds the mover can have a higher one than the crystal and still carry more. A migration barrier leaves out the cost of forming the defect. Antisites weren't sought beside a guest, while one of the host's own defects stands for any small group that was found with that atom less or more. Too few measurements could be compared to pass or fail our migration barriers in conducting compounds. The mean error of r²SCAN was 1.56 eV for 3 loosely measured activation energies of guests in films of TiN (205% of their size, with all of ours too high). Such measurements disagree widely, and a film may have open gaps between its grains."], "members": [{"member": "(101)[010] symmetric tilt boundary", "r²SCAN": -0.39, "PBEsol": -0.38, "RPBE": -0.29}, {"member": "(112)[1-10] symmetric tilt boundary", "r²SCAN": 0.0, "PBEsol": -0.06, "RPBE": 0.01}, {"member": "Σ5 (310)[001] symmetric tilt boundary", "note": "For B as an interstitial, at the boundary: its lowest form also has Al of the clean cell over 0.7 Å from any site, as when the guest pushes an atom aside or takes its place. Its routes don't pass that form, so its barriers assume equilibrium between the forms, and leaving it may take more.", "r²SCAN": -0.32, "PBEsol": -0.35, "RPBE": -0.27}, {"member": "(211) twin boundary", "r²SCAN": -0.62, "PBEsol": -0.64, "RPBE": -0.52}], "agreement": {"margin": 0.05, "all methods": {"on_each_member's_sign": {"agree": 3, "disagree": 0, "too_close_to_tell": 1}, "on_each_pair's_order": {"agree": 5, "disagree": 0, "too_close_to_tell": 1}}, "PBEsol against r²SCAN": {"on_each_member's_sign": {"agree": 3, "disagree": 0, "too_close_to_tell": 1}, "on_each_pair's_order": {"agree": 5, "disagree": 0, "too_close_to_tell": 1}, "mean_difference": -0.025, "mean_absolute_difference_as_percent_of_the_mean_size": 9.0, "mean_absolute_difference_in_changes_between_members_as_percent_of_their_mean_size": 11.4}, "RPBE against r²SCAN": {"on_each_member's_sign": {"agree": 3, "disagree": 0, "too_close_to_tell": 1}, "on_each_pair's_order": {"agree": 5, "disagree": 0, "too_close_to_tell": 1}, "mean_difference": 0.065, "mean_absolute_difference_as_percent_of_the_mean_size": 19.5, "mean_absolute_difference_in_changes_between_members_as_percent_of_their_mean_size": 16.6}}}, {"quantity": "migration barrier in the easiest direction less the perfect crystal's, in eV", "methods_and_checks": ["r²SCAN forms and saddles in the DFT code, from a learned potential's search, with the other methods as single points on those structures, scaled to their own lattices. They're at 0 K, with one defect in a small periodic cell. Each migration barrier counts from the lowest state in its own cell, so a boundary that binds the mover can have a higher one than the crystal and still carry more. A migration barrier leaves out the cost of forming the defect. Antisites weren't sought beside a guest, while one of the host's own defects stands for any small group that was found with that atom less or more. Too few measurements could be compared to pass or fail our migration barriers in conducting compounds. The mean error of r²SCAN was 1.56 eV for 3 loosely measured activation energies of guests in films of TiN (205% of their size, with all of ours too high). Such measurements disagree widely, and a film may have open gaps between its grains."], "members": [{"member": "(101)[010] symmetric tilt boundary", "r²SCAN": 0.92, "PBEsol": 0.88, "RPBE": 0.79}, {"member": "(112)[1-10] symmetric tilt boundary", "r²SCAN": 0.57, "PBEsol": 0.61, "RPBE": 0.54}, {"member": "Σ5 (310)[001] symmetric tilt boundary", "note": "For B as an interstitial, at the boundary: its lowest form also has Al of the clean cell over 0.7 Å from any site, as when the guest pushes an atom aside or takes its place. Its routes don't pass that form, so its barriers assume equilibrium between the forms, and leaving it may take more.", "r²SCAN": 0.33, "PBEsol": 0.35, "RPBE": 0.28}, {"member": "(211) twin boundary", "r²SCAN": 1.06, "PBEsol": 1.04, "RPBE": 0.9}], "agreement": {"margin": 0.05, "all methods": {"on_each_member's_sign": {"agree": 4, "disagree": 0}, "on_each_pair's_order": {"agree": 6, "disagree": 0}}, "PBEsol against r²SCAN": {"on_each_member's_sign": {"agree": 4, "disagree": 0}, "on_each_pair's_order": {"agree": 6, "disagree": 0}, "mean_difference": 0.0, "mean_absolute_difference_as_percent_of_the_mean_size": 4.2, "mean_absolute_difference_in_changes_between_members_as_percent_of_their_mean_size": 11.0}, "RPBE against r²SCAN": {"on_each_member's_sign": {"agree": 4, "disagree": 0}, "on_each_pair's_order": {"agree": 6, "disagree": 0}, "mean_difference": -0.0925, "mean_absolute_difference_as_percent_of_the_mean_size": 12.8, "mean_absolute_difference_in_changes_between_members_as_percent_of_their_mean_size": 18.5}}}, {"quantity": "activation energy of that mover's dilute flux in the easiest direction less the perfect crystal's, in eV (with the segregation energy counted)", "methods_and_checks": ["r²SCAN forms and saddles in the DFT code, from a learned potential's search, with the other methods as single points on those structures, scaled to their own lattices. They're at 0 K, with one defect in a small periodic cell. Each migration barrier counts from the lowest state in its own cell, so a boundary that binds the mover can have a higher one than the crystal and still carry more. A migration barrier leaves out the cost of forming the defect. Antisites weren't sought beside a guest, while one of the host's own defects stands for any small group that was found with that atom less or more. Too few measurements could be compared to pass or fail our migration barriers in conducting compounds. The mean error of r²SCAN was 1.56 eV for 3 loosely measured activation energies of guests in films of TiN (205% of their size, with all of ours too high). Such measurements disagree widely, and a film may have open gaps between its grains."], "members": [{"member": "(101)[010] symmetric tilt boundary", "r²SCAN": 0.53, "PBEsol": 0.5, "RPBE": 0.5}, {"member": "(112)[1-10] symmetric tilt boundary", "r²SCAN": 0.58, "PBEsol": 0.55, "RPBE": 0.55}, {"member": "Σ5 (310)[001] symmetric tilt boundary", "note": "For B as an interstitial, at the boundary: its lowest form also has Al of the clean cell over 0.7 Å from any site, as when the guest pushes an atom aside or takes its place. Its routes don't pass that form, so its barriers assume equilibrium between the forms, and leaving it may take more.", "r²SCAN": 0.01, "PBEsol": 0.0, "RPBE": 0.02}, {"member": "(211) twin boundary", "r²SCAN": 0.44, "PBEsol": 0.4, "RPBE": 0.38}], "agreement": {"margin": 0.05, "all methods": {"on_each_member's_sign": {"agree": 3, "disagree": 0, "too_close_to_tell": 1}, "on_each_pair's_order": {"agree": 5, "disagree": 0, "too_close_to_tell": 1}}, "PBEsol against r²SCAN": {"on_each_member's_sign": {"agree": 3, "disagree": 0, "too_close_to_tell": 1}, "on_each_pair's_order": {"agree": 5, "disagree": 0, "too_close_to_tell": 1}, "mean_difference": -0.0275, "mean_absolute_difference_as_percent_of_the_mean_size": 7.1, "mean_absolute_difference_in_changes_between_members_as_percent_of_their_mean_size": 5.0}, "RPBE against r²SCAN": {"on_each_member's_sign": {"agree": 3, "disagree": 0, "too_close_to_tell": 1}, "on_each_pair's_order": {"agree": 5, "disagree": 0, "too_close_to_tell": 1}, "mean_difference": -0.0275, "mean_absolute_difference_as_percent_of_the_mean_size": 8.3, "mean_absolute_difference_in_changes_between_members_as_percent_of_their_mean_size": 11.7}}}]}